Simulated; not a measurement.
{"reaction": "NbCl5 + HCOOH → Nb(HCOO)Cl4 + HCl", "what": "Protolysis in the gas: the HCOO of HCOOH takes the place of Cl on Nb, and that leaves with its H.", "abbreviations": {"HCOO": "formate"}, "about": "One reaction of two uncharged molecules in the gas. The first is a precursor for atomic layer or chemical vapour deposition, a fragment of one or the product of its earlier exchanges, and the other a co-reactant, etchant, by-product or radical that it may meet. Such reactions run where doses overlap, and are only analogues of those on a surface. The reaction was listed by rule, so the same pair may react faster in another way, and its molecules may never have been made. Each is taken as a monomer, though some, such as BH3 and many of Al's, dimerise. Formulas show which atoms are joined, and no multiple bonds.", "method": {"program": "PySCF 2.15.1, in Gaussian basis sets with density fitting. Elements beyond Kr have scalar-relativistic core potentials, and lighter ones no relativity.", "search": "The learned potential OrbMol-v2 searched each molecule's shapes, conformers and spins. It sought the path from random guesses with the bonds half made, and by drawing the free molecules together, and followed each saddle down on both sides. Isomers of one complex are taken to interconvert freely.", "structures": "The lowest few forms of each molecule and the lowest path's saddles were relaxed in ωB97X-D3(BJ), in def2-TZVP with def2-SVP on C and H. So were that path's intermediates, and the reactants' complex and the deepest one where the potential binds them by over 34 kJ/mol, in one whole spin. That functional also gave the harmonic vibrations (by finite differences), the dipoles, the Mayer bond orders and the Hirshfeld charges, whose free atoms are spherical, spin-restricted Hartree–Fock ones.", "energies": "Single points on those structures in def2-TZVPD, with no counterpoise correction. ωB97M-V is the main method, and each molecule has the spin that is lowest in it. Open shells are unrestricted, and so is a singlet saddle, pair's complex or molecule with a partly filled d shell, where ωB97X-D3(BJ) finds that lower. Those states were tested for stability only in that functional, from which the others start. The d⁰ molecules of Cr, Ru and Os were tested too, unless a doubt says otherwise, but are taken as open shells only where all four functionals prefer that by 8 kJ/mol or more, since exact exchange favours it. Other singlet molecules are restricted and untested. r²SCAN has no exact exchange, and usually puts barriers too low. Spin–orbit coupling is left out, but for the levels of free O, OH and halogen atoms, which are from separate first-order PBE0 runs in our DFT code.", "CCSD(T)": "On restricted Hartree–Fock orbitals with a frozen core, in def2-TZVPP, plus MP2's change on going to def2-QZVPP. It isn't extrapolated to a complete basis. Transition metals' outer s and p shells, and the d shells of Ga to Br and In to I, are correlated in these valence bases with no counterpoise correction, which overbinds their saddles and complexes (by up to 26 kJ/mol, or 39%, in a few tests in MP2).", "thermal_terms": "Ideal gases at 1 bar, of rigid rotors with unscaled harmonic vibrations, each in one conformer. The entropy of modes under about 100 cm⁻¹ is damped by Grimme's formula. All the methods share these terms.", "rates": "Transition-state theory from the free reactants over each saddle, with Eckart's tunnelling. That is in series with their meeting, as hard spheres 5 Å across, and with the products' parting, by detailed balance with such a meeting (or for a single product, with its falling apart at kT/h). They're forward rates, in the limit of high pressure, with any complex in a steady state. An error of 10 kJ/mol changes one eightfold at 300 °C. The shared entropies' error can be tenfold too, and isn't in the spread."}, "known_errors": ["Against measurements on small molecules, ωB97M-V missed three of our five marks. Its reaction enthalpies are off by 7 kJ/mol on average (8%) in 27 cases with no transition metal, which passed, and by 20 (24%) in 14 with one, which missed. Its 16 rates of abstraction are off threefold on average, which passed. Its 12 other rates are off twentyfold, and their changes between like cases by 106%, which missed. The worst are its only two of transition metals: Ti(NMe2)4 with NH3 is ten million times too slow, for no known reason, and Fe(CO)4 with H2, which changes spin, 20,000 times too fast. Its 20 activation energies are off by 7 kJ/mol (42%), which missed. In that order CCSD(T), which lacks that Ti case, is off by 6%, 16%, elevenfold, eightfold and 21%. Four more cases have no calculated rate. Nearly all the rates are of silanes and germanes, and none is of Mo, W, Ru, Rh or Ir, nor of an exchange between centres, a silylation, an addition to an oxo or a transfer of O.", "In 47 random cases with a rate, most of them small, a separate search from other random starts gave one over ten times higher in 1 (2%), by 300,000 times, and over ten times lower in 2.", "DFT refines only the potential's lowest saddle for a stage, unless that fails. "], "molecules": {"NbCl5": {"spin": "singlet", "reacting_bonds": ["Nb–Cl 2.30 Å, order 1.13"], "charges_e": ["Nb +0.74"], "dipole_D": 0.02, "symmetry_number": 6}, "HCOOH": {"spin": "singlet", "reacting_bonds": ["H–O 0.97 Å, order 0.95"], "dipole_D": 1.52, "symmetry_number": 1}, "Nb(HCOO)Cl4": {"spin": "singlet", "reacting_bonds": ["Nb–O 2.17 Å, order 0.57; summed over that group's 2 donor atoms, 1.12"], "charges_e": ["Nb +0.78"], "dipole_D": 1.44, "symmetry_number": 2}, "HCl": {"spin": "singlet", "reacting_bonds": ["H–Cl 1.28 Å, order 0.99"], "dipole_D": 1.26, "symmetry_number": 1}}, "reaction_enthalpy_at_298_K_kJ_mol": {"ωB97M-V": -19.7, "PW6B95-D3(BJ)": -11.1, "PBE0-D3(BJ)": -5.3, "r²SCAN-D4": -15.6, "CCSD(T)": -22.7, "range": "17.4 kJ/mol, 117% of their mean size", "signs": "agree"}, "of_which_zero_point_kJ_mol": -10.6, "reaction_entropy_at_298_K_J_mol_K": -23.0, "ωB97M-V_reaction_free_energy_at_1_bar_kJ_mol": {"100 °C": -11.1, "200 °C": -9.1, "300 °C": -7.3, "400 °C": -5.6}, "paths": [{"whole_spin": "singlet", "tries": 192, "path": "The lowest that one search found. A lower one may exist.", "another_search": "Those tries were in two searches, and the other's path is 3.9 powers of ten slower at 300 °C in ωB97M-V.", "stages": [{"no_barrier": "On the potential the free products can fall together into the reactants' complex with no barrier. ωB97X-D3(BJ) single points at 21 places on that approach, from +35 to -84 kJ/mol over those molecules in their lowest spins, show none over 4 kJ/mol, though one between two of them wouldn't show, and that functional and basis tend to bind more than ωB97M-V does."}], "lowest_complexes_found": [{"what": "the reactants' complex", "enthalpy_over_the_free_reactants_at_298_K_kJ_mol": {"ωB97M-V": -77.8, "PW6B95-D3(BJ)": -72.0, "PBE0-D3(BJ)": -72.6, "r²SCAN-D4": -76.7, "range": "5.8 kJ/mol, 8% of their mean size", "signs": "agree"}, "entropy_at_298_K_J_mol_K": -156.5, "parting": ["Nb–Cl 2.40 Å, order 0.91", "H–O 0.99 Å, order 0.87"], "forming": ["Nb–O 2.25 Å, order 0.31", "H–Cl 2.09 Å, order 0.14"], "charge_on_the_first_reactants_atoms_e": -0.16}]}], "rates": {"caution": "Some of these results are doubtful; see the notes after them.", "no_saddle": "The methods enter only by the reaction's free energy, so their agreement says nothing of the rate's error.", "°C": [100, 200, 300, 400], "log10_rate_constant_cm3_per_molecule_and_s": {"ωB97M-V": [-9.5, -9.4, -9.4, -9.5], "PW6B95-D3(BJ)": [-9.6, -9.7, -9.7, -9.7], "PBE0-D3(BJ)": [-10.0, -10.0, -10.1, -10.1], "r²SCAN-D4": [-9.5, -9.5, -9.5, -9.6], "CCSD(T)": [-9.5, -9.4, -9.4, -9.4], "range": [0.5, 0.6, 0.7, 0.7]}, "ωB97M-V_log10_chance_per_collision": [0.0, 0.0, -0.1, -0.1], "ωB97M-V_limited_at_300_°C_by": "the reactants' meeting, so this is only a ceiling, and the need to line up can make the real rate far lower", "notes_on_the_results": {"caution": ["The other search's path has a saddle, whose enthalpy in ωB97M-V is -3 kJ/mol over the free reactants, and gives a log10 rate constant of -13.3 at 300 °C. The path here may go through as narrow a pass, whose entropy its ceiling leaves out, so the real rate may be as low as that."]}}, "doubts": ["Some of these results are doubtful; see the notes after them."], "notes_on_the_results": {"doubts": ["The other search's path has a saddle, whose enthalpy in ωB97M-V is -3 kJ/mol over the free reactants, and gives a log10 rate constant of -13.3 at 300 °C. The path here may go through as narrow a pass, whose entropy its ceiling leaves out, so the real rate may be as low as that."]}, "run_times": ["search over shapes, conformers and spins, with the learned potential OrbMol-v2, 4 runs (2 to 9 atoms): 10 to 41 s each on 4 vCPUs (AMD EPYC).", "ωB97X-D3(BJ) relaxations and vibrations, and single points in four functionals, in PySCF, 2 runs (6 to 9 atoms): 462 to 1,211 s each on 8 vCPUs (AMD EPYC).", "ωB97X-D3(BJ) relaxations and vibrations, and single points in four functionals, in PySCF, 2 runs (2 to 5 atoms): 8 to 63 s each on 4 vCPUs (AMD EPYC).", "search for a reaction's path, with the learned potential OrbMol-v2, 2 runs (11 atoms): 256 to 367 s each on 16 vCPUs (Intel Xeon).", "ωB97X-D3(BJ) saddle search and vibrations, and single points in four functionals, in PySCF (11 atoms): 2,105 s on 16 vCPUs (AMD EPYC).", "ωB97X-D3(BJ) relaxation of a complex, its vibrations, and single points in four functionals, in PySCF, 2 runs (11 atoms): 682 to 1,062 s each on 16 vCPUs (AMD EPYC, Intel Xeon).", "CCSD(T) in a triple-zeta basis, and MP2 in that and a quadruple-zeta one, in PySCF (11 atoms): 2,889 s on 32 vCPUs (Intel Xeon).", "ωB97X-D3(BJ) single points along a path, in PySCF (11 atoms): 367 s on 16 vCPUs (Intel Xeon).", "CCSD(T) in a triple-zeta basis, and MP2 in that and a quadruple-zeta one, in PySCF, 2 runs (6 to 9 atoms): 583 to 2,204 s each on 16 vCPUs (AMD EPYC).", "CCSD(T) in a triple-zeta basis, and MP2 in that and a quadruple-zeta one, in PySCF, 2 runs (2 to 5 atoms): 4 to 26 s each on 4 vCPUs (AMD EPYC)."]}